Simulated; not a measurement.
{"formula": "Hf10Ge7", "space_group": "P-31m", "property": "plasma frequency and Fermi velocity", "method": {"name": "r²SCAN", "program": "The DFT code and BoltzTraP2 26.3.1", "known_error": "In our tests on 28 metals, its plasma frequencies missed the measured ones by 13% in the median and were mostly too high, most of all in the magnets Fe and FeSn, at 1.7 and 2.6 times the measured."}, "notes": ["BoltzTraP2 interpolated the bands from 1372 irreducible k-points. The sums over the Fermi surface are at 300 K, without spin–orbit coupling. The plasma frequency is Drude's, unscreened. All electrons are taken to have one mean free path λ, which isn't calculated. Correlations that make electrons heavier are left out."], "values": {"plasma_frequency_eV": 2.65, "rms_fermi_velocity_1e5_m_per_s": 3.43, "resistivity_times_mean_free_path_1e-16_ohm_m2": 25.9, "lowest_plasma_frequency_eV": 1.95, "highest_plasma_frequency_eV": 3.66, "resistivity_times_mean_free_path_along_best_axis_1e-16_ohm_m2": 14.7, "resistivity_times_mean_free_path_along_worst_axis_1e-16_ohm_m2": 41.8}, "structure": {"cell": {"a": 8.076, "c": 5.641}, "sites": [["Hf", "2c", "1/3", "2/3", 0], ["Hf", "2d", "1/3", "2/3", 0.5], ["Hf", "6k", 0.2632, 0, 0.2628], ["Ge", "1a", 0, 0, 0], ["Ge", "6k", 0.3901, 0, 0.7532]], "relaxed_in": "r²SCAN", "starting_structure": "a guess, made by putting other elements into a known structure and scaling its cell"}, "ground_state": {"method": "r²SCAN", "program": "dft", "energy_above_hull_meV_per_atom": 26, "magnetic_order": "none"}, "notes_on_the_results": {"notes": ["The plasma frequency is 1.95 eV in the ab plane and 3.66 along c, with a root mean square of 2.65. On their own k-mesh, these sums have 0.43 states per eV and atom at the Fermi level.", "The resistivity times λ is 41.8 × 10⁻¹⁶ Ω m² in the ab plane and 14.7 along c, with a harmonic mean of 25.9."]}, "run_times": {"this_property": ["r²SCAN single point with band energies, 9 runs (17 atoms, 175 k-points): from 15 s (bands at 44 k-points) to 2.2 min (bands at 1,372 k-points) on 16 vCPUs (AMD EPYC), summing to 9.7 min.", "BoltzTraP2, band interpolation and Boltzmann transport, 5 runs (17 atoms, 8 bands): from 3 s (95 irreducible k-points) to 19 s (1,372 irreducible k-points) on 4 vCPUs (AMD EPYC), summing to 36 s.", "Together these used 2.6 vCPU-hours."]}}